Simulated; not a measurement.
{"material": "I-42d ZnSnP₂(100) on I4mm Pb₂ZrTiO₆(110) [perovskite (100)]", "family": "junctions of semiconductors and insulators", "design": {"substrate": "Pb2ZrTiO6", "film": "ZnSnP2", "fit": 1}, "method": "One abrupt interface between two stoichiometric slabs in vacuum, at 0 K, with the film strained to the substrate. Indices are on the axes of each space group's standard setting. Each crystal was relaxed beforehand in r²SCAN+rVV10 in VASP. The learned potential PET-MAD ranked its faces and endings, and with D3 chose the arrangement, and but for magnetic metals and some other magnets set the film's thinning and inner displacements and each slab's far face, which DFT holds as they are. r²SCAN+rVV10 in our DFT code (PAW, 480 eV, dipole correction) relaxed up to 6 Å on each side of the interface, and the same atoms of each slab alone, for up to three pairs of endings. The values are those of the pair with the highest work of separation less the cost of its two cuts, which is the potential's less what the bare slabs gain in DFT. Band edges are those of the unstrained bulk crystals in HSE06, plus any spin–orbit shift, lined up by the atoms' potentials in each slab's middle, and followed to the interface along any field there. The spin–orbit shifts of Pb₂ZrTiO₆ are HSE06's own, on that build. They're how far the whole zone's edges move, against the mean potential, when the coupling is turned on. The spin–orbit shifts of ZnSnP₂ are from r²SCAN in VASP.", "check_against_measurements": {"summary": "The valence offsets were compared with published measurements on 103 pairs, whatever face was measured, and the conduction offsets on 40, many of them derived from measured gaps. They were 0.91 and 0.93 eV off (root mean square). Half of the valence offsets were within 0.38 eV, but 19 missed by over 1 eV, and the worst by 3.9 eV. Sorted afterwards, those with a face that is said to be made neutral by a partly filled plane, or with a warning of a field, did no better than predicting no change, and those with a gap of over 6 eV were about 1.2 eV off. The work and the dipole are unchecked. About a fifth of the library was added after this comparison: most of its magnets, ordered alloys and semimetals, every crystal of over 24 atoms, and those with Pr, Nd or a noble gas.", "properties": {"valence offset": {"bar": "missed, with a mean error in a change of 0.92 eV, against a bar of 0.35 and 1.76 for predicting no change", "least_change_taken_as_resolved": "0.95 eV"}, "conduction offset": {"bar": "missed, with a mean error in a change of 0.70 eV, against a bar of 0.35 and 1.42 for predicting no change", "least_change_taken_as_resolved": "0.95 eV"}}}, "known_limit": "Our DFT code often warns that a k-mesh, which is shifted off Γ, lacks the crystal's symmetry. For 107 bulk crystals with that warning, the HSE06 gaps were within 0.1 eV of VASP's. Its effect on the slabs is untested.", "warnings": ["Pb₂ZrTiO₆ is a small ordered cell, which stands for a crystal whose mixed atoms are usually disordered. Its gap and band edges may differ from a random one's by a few tenths of an eV.", "Nothing tests how far the two crystals would react in time, or whether this interface could be grown. Other faces, endings or oxygen contents can give very different values."], "caution": "Some of these results are doubtful; see the notes after them.", "substrate": {"formula": "Pb2ZrTiO6", "space_group": "I4mm", "lattice_lengths_A": [5.683, 5.683, 8.287], "face": "(110)", "cells_in_the_ending": 1, "outer_planes_before_relaxing": "ZrTiO₄, Pb₂O₂ at 2.0 Å", "on_the_relaxed_bare_face": "each element's outermost atom lies at a depth of 0.0 Å for O, 0.2 Å for Zr, 0.3 Å for Ti and 1.6 Å for Pb", "hse06_gap_eV": 3.11, "r2scan_rvv10_gap_without_spin_orbit_coupling_eV": 2.58, "spin_orbit_coupling_included": true, "bare_ionisation_energy_eV": 6.0, "bare_electron_affinity_eV": 2.89}, "film": {"formula": "ZnSnP2", "space_group": "I-42d", "lattice_lengths_A": [5.631, 5.631, 11.285], "face": "(100)", "cells_in_the_ending": 1, "outer_planes_before_relaxing": "P₂, Zn₂Sn₂ at 1.5 Å, P₄ at 2.9 Å (the cut goes through a plane of P₄, and leaves it partly filled, with P₂)", "on_the_relaxed_bare_face": "each element's outermost atom lies at a depth of 0.0 Å for P, 1.4 Å for Sn and 1.6 Å for Zn", "note": "The lattice lengths are the unstrained crystal's, and the bare levels the strained film's.", "hse06_gap_eV": 1.72, "r2scan_rvv10_gap_without_spin_orbit_coupling_eV": 1.29, "spin_orbit_coupling_included": true, "bare_ionisation_energy_eV": 5.55, "bare_electron_affinity_eV": 3.84}, "fit": "1 cell of ZnSnP₂(100) on 2 of Pb₂ZrTiO₆(110), with [010] along [1-11], in 66.6 Å² and 164 atoms; the film is strained by +4.0% and +0.8% in the plane and −2.5% along its normal", "values": {"valence_offset_eV": -0.14, "conduction_offset_eV": -1.54, "work_of_separation_J_per_m2": 0.43, "shortest_distance_across_A": 2.64, "interface_dipole_eV": -0.59, "alignment": "between types I and II, as the two valence edges are nearly level"}, "standard_errors": {}, "definitions": {"valence_offset_eV": "The film's valence edge less the substrate's.", "conduction_offset_eV": "The film's conduction edge less the substrate's.", "work_of_separation_J_per_m2": "The energy to part the interface into two relaxed slabs, with the film still strained.", "shortest_distance_across_A": "The shortest distance between an atom of the substrate and one of the film.", "interface_dipole_eV": "How far joining raises the film's levels against the substrate's, from where a common vacuum level puts them."}, "search": ["the learned potential PET-MAD, with D3's dispersion, relaxed 32 placings of 2 pairs of endings, and has a work of separation of 0.53 J/m² for this one", "Pb₂ZrTiO₆ ends, before relaxing and in one cell of its face, in ZrTiO₄, Pb₂O₂ at 2.0 Å", "ZnSnP₂ ends, before relaxing and in one cell of its face, in P₂, Zn₂Sn₂ at 1.5 Å, P₄ at 2.9 Å (the cut goes through a plane of P₄, and leaves it partly filled, with P₂)", "Pb₂ZrTiO₆'s indices are on its ordered cell's axes, and its (110) is the (100) face of its parent perovskite"], "other_endings": ["in the same DFT with Pb₂ZrTiO₆ ending in Pb₂O₂, ZrTiO₄ at 2.1 Å, which ranks 0.13 J/m² behind: valence offset +1.77 eV, conduction offset +0.37 eV, dipole +1.72 eV and work of separation 0.31 J/m², with a bare ionisation energy of 5.60 eV for Pb₂ZrTiO₆ and P–O nearest across (its joined cell's furthest atom, of Zn, moved 0.98 Å)"], "bonding": "shortest distance across 2.64 Å (P–Ti, the film's atom first); contacts within 1.17 times their covalent radii and 0.7 Å of both atoms' shortest: P–Ti 1.5 per nm² at 2.64 Å, P–Zr 1.5 per nm² at 2.80 Å", "structure": {"cell_A": [[5.772, 0.0, 0.0], [-0.354, 11.539, 0.0], [0.0, 0.0, 56.0]], "symbols": "O Pb Pb O Zr Ti O O O O O Pb Pb O Zr Ti O O O O O Pb Pb O Zr Ti O O O O O Pb Pb O Zr Ti O O O O O Pb Pb O Zr Ti O O O O O Pb Pb O Zr Ti O O O O O Pb Pb O Zr Ti O O O O O Pb Pb O Zr Ti O O O O O Pb Pb O Zr Ti O O O O O Pb Pb O Zr Ti O O O O P P Zn Zn Sn Sn P P P P Zn Zn Sn Sn P P P P Zn Zn Sn Sn P P P P Zn Zn Sn Sn P P P P Zn Zn Sn Sn P P P P Zn Zn Sn Sn P P P P Zn Zn Sn Sn P P P P Zn Zn Sn Sn P P", "substrate_atoms": 100, "positions_from_the_learned_potential_A": [[4.8, 1.56, 6.8], [4.1, 3.86, 6.9], [1.29, 1.42, 6.83], [1.71, 3.7, 6.93], [4.5, 1.13, 8.79], [1.47, 4.09, 8.75], [3.43, 2.86, 8.85], [-0.03, 5.16, 8.69], [2.82, 5.53, 8.71], [0.63, 2.26, 8.89], [1.75, 3.92, 10.76], [1.43, 1.33, 10.9], [4.19, 4.09, 10.85], [4.72, 1.11, 10.88], [1.51, 4.14, 12.84], [4.49, 1.24, 12.84], [0.11, 5.5, 12.84], [3.18, 2.52, 12.84], [0.28, 2.45, 12.84], [3.16, 5.42, 12.84], [4.69, 1.05, 14.79], [4.25, 4.28, 14.85], [1.45, 1.39, 14.85], [1.72, 3.93, 14.91], [4.48, 1.25, 16.86], [1.52, 4.12, 16.86], [3.08, 2.61, 16.86], [0.2, 5.4, 16.86], [3.07, 5.33, 16.86], [0.36, 2.53, 16.86], [1.72, 3.93, 18.81], [1.45, 1.39, 18.87], [4.25, 4.28, 18.87], [4.69, 1.05, 18.92], [1.5, 4.14, 20.88], [4.53, 1.29, 20.87], [0.08, 5.47, 20.86], [3.22, 2.52, 20.87], [0.29, 2.41, 20.77], [3.11, 5.48, 20.86], [4.69, 1.02, 22.88], [4.28, 4.18, 23.13], [1.71, 1.39, 23.2], [1.62, 3.84, 22.91], [4.59, 1.11, 24.85], [1.47, 4.15, 24.77], [3.2, 2.61, 24.71], [0.16, 5.41, 24.75], [2.94, 5.48, 24.53], [0.38, 2.59, 24.97], [4.62, 7.33, 6.8], [3.92, 9.63, 6.9], [1.12, 7.19, 6.83], [1.54, 9.47, 6.93], [4.32, 6.9, 8.79], [1.3, 9.86, 8.75], [3.26, 8.63, 8.85], [-0.21, 10.93, 8.69], [2.64, 11.3, 8.71], [0.45, 8.03, 8.89], [1.57, 9.69, 10.76], [1.26, 7.1, 10.9], [4.01, 9.86, 10.85], [4.54, 6.88, 10.88], [1.33, 9.91, 12.84], [4.32, 7.01, 12.84], [-0.07, 11.27, 12.84], [3.0, 8.28, 12.84], [0.1, 8.22, 12.84], [2.98, 11.19, 12.84], [4.51, 6.82, 14.79], [4.07, 10.05, 14.85], [1.27, 7.16, 14.85], [1.54, 9.7, 14.91], [4.31, 7.02, 16.86], [1.34, 9.89, 16.86], [2.9, 8.38, 16.86], [0.03, 11.17, 16.86], [2.9, 11.1, 16.86], [0.18, 8.3, 16.86], [1.54, 9.7, 18.81], [1.27, 7.16, 18.87], [4.07, 10.05, 18.87], [4.51, 6.82, 18.92], [1.35, 9.86, 20.85], [4.34, 6.99, 20.91], [-0.16, 11.14, 20.87], [3.08, 8.37, 20.89], [0.13, 8.21, 20.79], [2.96, 11.21, 20.88], [4.53, 6.99, 22.84], [4.24, 10.04, 22.65], [1.36, 7.06, 23.17], [1.41, 9.8, 22.94], [4.29, 7.14, 24.86], [1.37, 9.92, 24.74], [2.84, 8.44, 24.89], [0.03, 11.18, 25.0], [2.79, 11.2, 24.97], [0.16, 8.36, 24.98], [0.44, 10.19, 49.2], [5.04, 0.24, 49.16], [5.6, 1.9, 47.58], [3.41, 5.97, 47.32], [5.21, 8.1, 47.8], [2.62, 10.93, 47.78], [4.45, 3.89, 46.64], [1.44, 6.93, 46.46], [1.6, 1.03, 46.36], [4.11, 9.66, 46.13], [2.76, 8.22, 44.94], [-0.16, 11.12, 45.01], [3.02, 2.51, 44.99], [0.08, 5.35, 45.04], [1.32, 9.67, 43.77], [4.59, 1.03, 43.64], [4.19, 6.78, 43.65], [1.5, 3.91, 43.51], [0.1, 2.46, 42.25], [2.9, 5.35, 42.25], [-0.08, 8.23, 42.25], [2.73, 11.11, 42.25], [4.38, 3.9, 41.03], [1.53, 6.8, 40.9], [1.48, 1.01, 40.9], [4.21, 9.68, 40.77], [2.81, 8.23, 39.5], [-0.16, 11.12, 39.5], [2.99, 2.47, 39.51], [0.02, 5.34, 39.51], [1.32, 9.67, 38.28], [4.59, 1.03, 38.15], [4.19, 6.78, 38.16], [1.5, 3.91, 38.02], [0.1, 2.46, 36.76], [2.9, 5.35, 36.76], [-0.08, 8.23, 36.76], [2.73, 11.11, 36.76], [4.38, 3.9, 35.54], [1.53, 6.8, 35.41], [1.48, 1.01, 35.41], [4.21, 9.68, 35.28], [2.81, 8.23, 34.01], [-0.16, 11.12, 34.01], [2.99, 2.47, 34.02], [0.02, 5.34, 34.02], [1.32, 9.67, 32.79], [4.56, 0.96, 32.64], [4.16, 6.8, 32.67], [1.53, 3.9, 32.56], [0.16, 2.43, 31.35], [2.93, 5.32, 31.27], [-0.14, 8.3, 31.29], [2.63, 11.11, 31.2], [4.47, 3.8, 30.18], [1.4, 6.81, 30.01], [1.55, 1.17, 29.81], [4.15, 9.7, 29.65], [3.11, 7.75, 28.8], [5.44, 0.2, 28.81], [3.46, 2.27, 28.41], [0.14, 5.15, 28.62], [3.85, 6.06, 27.39], [2.32, 4.4, 27.29]], "relaxed_positions_A": [[4.8, 1.56, 6.8], [4.1, 3.86, 6.9], [1.29, 1.42, 6.83], [1.71, 3.7, 6.93], [4.5, 1.13, 8.79], [1.47, 4.09, 8.75], [3.43, 2.86, 8.85], [-0.03, 5.16, 8.69], [2.82, 5.53, 8.71], [0.63, 2.26, 8.89], [1.75, 3.92, 10.76], [1.43, 1.33, 10.9], [4.19, 4.09, 10.85], [4.72, 1.11, 10.88], [1.51, 4.14, 12.84], [4.49, 1.24, 12.84], [0.11, 5.5, 12.84], [3.18, 2.52, 12.84], [0.28, 2.45, 12.84], [3.16, 5.42, 12.84], [4.69, 1.05, 14.79], [4.25, 4.28, 14.85], [1.45, 1.39, 14.85], [1.72, 3.93, 14.91], [4.48, 1.25, 16.86], [1.52, 4.12, 16.86], [3.08, 2.61, 16.86], [0.2, 5.4, 16.86], [3.07, 5.33, 16.86], [0.36, 2.53, 16.86], [1.72, 3.93, 18.81], [1.45, 1.39, 18.87], [4.25, 4.28, 18.87], [4.69, 1.05, 18.92], [1.5, 4.15, 20.86], [4.53, 1.29, 20.85], [0.08, 5.49, 20.9], [3.2, 2.52, 20.89], [0.28, 2.43, 20.78], [3.11, 5.48, 20.89], [4.69, 1.04, 22.88], [4.28, 4.2, 23.13], [1.72, 1.38, 23.19], [1.61, 3.81, 22.91], [4.6, 1.11, 24.85], [1.46, 4.14, 24.73], [3.19, 2.61, 24.78], [0.15, 5.41, 24.74], [2.92, 5.48, 24.53], [0.37, 2.59, 25.03], [4.62, 7.33, 6.8], [3.92, 9.63, 6.9], [1.12, 7.19, 6.83], [1.54, 9.47, 6.93], [4.32, 6.9, 8.79], [1.3, 9.86, 8.75], [3.26, 8.63, 8.85], [-0.21, 10.93, 8.69], [2.64, 11.3, 8.71], [0.45, 8.03, 8.89], [1.57, 9.69, 10.76], [1.26, 7.1, 10.9], [4.01, 9.86, 10.85], [4.54, 6.88, 10.88], [1.33, 9.91, 12.84], [4.32, 7.01, 12.84], [-0.07, 11.27, 12.84], [3.0, 8.28, 12.84], [0.1, 8.22, 12.84], [2.98, 11.19, 12.84], [4.51, 6.82, 14.79], [4.07, 10.05, 14.85], [1.27, 7.16, 14.85], [1.54, 9.7, 14.91], [4.31, 7.02, 16.86], [1.34, 9.89, 16.86], [2.9, 8.38, 16.86], [0.03, 11.17, 16.86], [2.9, 11.1, 16.86], [0.18, 8.3, 16.86], [1.54, 9.7, 18.81], [1.27, 7.16, 18.87], [4.07, 10.05, 18.87], [4.51, 6.82, 18.92], [1.35, 9.88, 20.85], [4.33, 6.99, 20.89], [-0.15, 11.16, 20.9], [3.08, 8.37, 20.91], [0.12, 8.22, 20.82], [2.95, 11.21, 20.9], [4.53, 7.0, 22.84], [4.23, 10.02, 22.61], [1.31, 7.08, 23.14], [1.41, 9.83, 22.98], [4.27, 7.16, 24.83], [1.38, 9.92, 24.78], [2.82, 8.46, 24.98], [0.02, 11.19, 25.14], [2.77, 11.23, 25.02], [0.13, 8.37, 25.0], [0.45, 10.17, 49.06], [5.05, 0.22, 49.02], [5.61, 1.89, 47.43], [3.42, 5.95, 47.18], [5.23, 8.08, 47.65], [2.64, 10.92, 47.63], [4.46, 3.87, 46.49], [1.45, 6.92, 46.32], [1.61, 1.01, 46.22], [4.12, 9.64, 45.98], [2.77, 8.2, 44.79], [-0.15, 11.1, 44.87], [3.03, 2.5, 44.84], [0.09, 5.34, 44.89], [1.33, 9.66, 43.62], [4.6, 1.01, 43.5], [4.2, 6.77, 43.5], [1.51, 3.89, 43.36], [0.11, 2.44, 42.1], [2.91, 5.33, 42.1], [-0.07, 8.22, 42.1], [2.74, 11.09, 42.1], [4.39, 3.89, 40.88], [1.54, 6.78, 40.75], [1.49, 1.0, 40.76], [4.22, 9.66, 40.62], [2.82, 8.21, 39.36], [-0.15, 11.1, 39.36], [3.0, 2.45, 39.36], [0.03, 5.32, 39.36], [1.33, 9.66, 38.14], [4.6, 1.01, 38.01], [4.2, 6.77, 38.01], [1.51, 3.89, 37.88], [0.11, 2.44, 36.61], [2.91, 5.33, 36.61], [-0.07, 8.22, 36.61], [2.74, 11.09, 36.62], [4.39, 3.89, 35.39], [1.54, 6.78, 35.26], [1.49, 1.0, 35.27], [4.22, 9.66, 35.13], [2.82, 8.21, 33.87], [-0.15, 11.1, 33.87], [3.0, 2.45, 33.87], [0.03, 5.32, 33.87], [1.33, 9.66, 32.65], [4.56, 0.92, 32.5], [4.17, 6.78, 32.53], [1.53, 3.87, 32.41], [0.19, 2.35, 31.21], [2.95, 5.28, 31.13], [-0.13, 8.29, 31.13], [2.64, 11.08, 31.03], [4.49, 3.74, 30.09], [1.42, 6.79, 29.9], [1.54, 1.11, 29.64], [4.17, 9.68, 29.48], [3.11, 7.74, 28.67], [5.49, 0.13, 28.52], [3.47, 2.25, 28.27], [0.16, 5.1, 28.54], [3.86, 6.01, 27.34], [2.34, 4.38, 27.21]], "largest_force_eV_per_A": 0.066}, "notes_on_the_results": {"warnings": ["ZnSnP₂'s bare levels, and so the dipole, are those of its partly filled plane, and may be far from a real surface's. So may the line-up, where the crystals hardly bond.", "The comparison with measurements had no search of the whole zone, and took every spin–orbit shift from r²SCAN, so it doesn't test how the edges of Pb₂ZrTiO₆ are found here."]}, "run_times": ["structure search with the learned potential PET-MAD and D3 (164 atoms): 859 s on 16 vCPUs (AMD EPYC).", "r²SCAN+rVV10 potentials and edges of a bulk crystal in our DFT code, 2 runs (8 to 10 atoms): 7 s each on 16 vCPUs (AMD EPYC).", "HSE06 band edges of a bulk crystal in our DFT code, 2 runs (8 to 10 atoms): 9 to 39 s each on 16 vCPUs (AMD EPYC, Intel Xeon).", "r²SCAN+rVV10 relaxation of a slab in our DFT code, 5 runs (64 to 164 atoms): 56 to 1,492 s each on 16 vCPUs (AMD EPYC, Intel Xeon).", "r²SCAN+rVV10 single point of a slab in our DFT code, 5 runs (64 to 164 atoms): 35 to 228 s each on 16 vCPUs (AMD EPYC).", "HSE06 band edges of Pb₂ZrTiO₆, at listed points and over the zone, in our DFT code (10 atoms): 21 s on 16 vCPUs (AMD EPYC).", "HSE06 band edges of Pb₂ZrTiO₆ over the zone, without and with spin–orbit coupling, each started from r²SCAN, in our DFT code (10 atoms): 351 s on 16 vCPUs (Intel Xeon).", "HSE06 band edges of ZnSnP₂, at listed points and over the zone, in our DFT code (8 atoms): 12 s on 16 vCPUs (AMD EPYC)."]}